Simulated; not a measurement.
{"step": "CH3C* → CH3* + C*", "face": "Mo(110)", "method": "r²SCAN+rVV10 single points in two plane-wave PAW programs, our DFT code and VASP 6.6.1 (at 600 eV, mostly on its GW or hard potentials, with real-space projectors and from a rough start in RPBE), on a saddle and the minima on its two sides, as rev-vdW-DF2 made them from a learned potential's path. They share the slab of 64 atoms, the k-mesh and the smearing. Both values are without spin, so that they can be compared. rev-vdW-DF2 found no moment at the saddle, though r²SCAN may have a lower, magnetic state. The minima needn't be the lowest states of the reactants and products, and a star marks what is adsorbed. This tests the programs, and says nothing of the functional's own error.", "bonded": {"before": "C to 4 Mo", "top": "C to 4 Mo; C to 2 Mo", "after": "C to 5 Mo; C to 3 Mo"}, "top_above_the_minimum_before_it_eV": {"our DFT code": 1.501, "VASP": 1.505, "difference": "0.004 eV, 0.3% of their mean size"}, "top_above_the_minimum_after_it_eV": {"our DFT code": 1.371, "VASP": 1.37, "difference": "0.001 eV, 0.1% of their mean size"}, "run_times": ["r²SCAN+rVV10 single point on a slab in our DFT code, with a search for lower electronic states, 3 runs (69 atoms): 115 to 121 s each on 16 vCPUs (AMD EPYC)."]}